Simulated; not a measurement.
{"formula": "Sc5Zn4In", "space_group": "P4/mmm", "property": "magnetic ground state among collinear orders", "method": {"name": "r²SCAN", "program": "dft", "known_error": "On metals with no moment on V to Ni or in an f shell in our tests, it told rightly whether a magnet has a net moment or is an antiferromagnet in 4 of 7, gave moments to 7 of 18 that have no magnetic order, and made weak magnets' moments several times too large. Its competing phases and elements may have used any of our builds. Put on one zero, their energies agreed within 0.13 meV per atom in nine of ten, but about one magnetic run in fifty ended in another state."}, "notes": ["The moments are spins alone, and a site's is that within a sphere whose radius is about 0.4 of its atom's shortest bond.", "A label such as Sc3 counts that element's sites, in the structure's order."], "caution": "Some of these results are doubtful; see the notes after them.", "structure": {"cell": {"a": 3.335, "c": 17.28}, "sites": [["Sc", "1a", 0, 0, 0], ["Sc", "2g", 0, 0, 0.1926], ["Sc", "2g", 0, 0, 0.3841], ["Zn", "2h", 0.5, 0.5, 0.0978], ["Zn", "2h", 0.5, 0.5, 0.2862], ["In", "1d", 0.5, 0.5, 0.5]], "relaxed_in": "r²SCAN", "starting_structure": "a guess, made by putting other elements into a known structure and scaling its cell"}, "values": {"magnetic_order": "antiferromagnetic", "kind_of_order_is_decided_in_this_method": false, "net_moment_μB_per_formula_unit": 0.0, "site_moments_μB": {"Sc3": [0.15, -0.15]}, "list_of_orders": [{"order": "the ground state's order (spins opposed in all of the Sc3–Sc3 pairs at 4.01 Å)", "energy_meV_per_magnetic_atom": -2.0}, {"order": "parallel spins", "energy_meV_per_magnetic_atom": 0}, {"order": "no moments", "energy_meV_per_magnetic_atom": 2.4}]}, "ground_state": {"method": "r²SCAN", "program": "dft", "energy_above_hull_meV_per_atom": 0}, "notes_on_the_results": {"notes": ["By their coarse meshes of k-points, the list's energies can be several meV off.", "The magnetic order is undecided, since the lowest states are too close to rank with confidence. One of them has a net moment of 0.4 μB per formula unit, and the values are for another. Spins are parallel out to 3.34 Å, and opposed in all of the Sc3–Sc3 pairs at 4.01 Å and in none at 4.72 Å. The spins form (001) layers 4.0 to 13.3 Å apart, two up and two down. DFT often gives a metal weak moments that the real one lacks, so this one's may not be real.", "This is the lowest state found from 13 collinear starts. The list's distances and energies, per magnetic atom, are from rougher runs with fewer k-points, on the structure relaxed from parallel spins. With the full k-points, and relaxed only where that promised a gain, this state lies 2.1 meV per magnetic atom below parallel spins. Relaxing this order promised next to no gain, so its structure is the one to which the parallel start relaxed. The atoms that count as magnetic here are 2/5 of the Sc."]}}